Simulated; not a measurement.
{"formula": "ZnSb2F12", "space_group": "P-1", "property": "Bader charges", "method": {"name": "r²SCAN+rVV10, with Bader's analysis of the density", "program": "our DFT code", "known_error": "In our tests on over 100 crystals, our DFT code's and VASP's mean charges of an element differed by 0.01 e in the median, and by about 0.3 e at most, in perchlorates, where our DFT code's match a calculation with all the electrons."}, "notes": ["Sites are numbered by element in the order of the structure's list, and are given only where an element's atoms differ by 0.05 e or more.", "A Bader charge is not an oxidation state: in a salt it's usually smaller, and in an alloy it also counts how the atoms share the space.", "Our own script averages the atoms' charges, and gives any maximum of the density on a bond between two like atoms of a non-metal or metalloid to those atoms.", "The values leave out spin–orbit coupling.", "The remaining notes are on the crystal's structure and ground state.", "The gap of a halide in r²SCAN+rVV10 is typically 25 to 35% too narrow, by our tests."], "values": {"mean_charges_e": {"Zn": 1.58, "Sb": 3.4, "F": -0.7}, "charges_of_unlike_sites_e": {"F1": -0.72, "F2": -0.66, "F3": -0.72, "F4": -0.68, "F5": -0.73, "F6": -0.68}, "mean_basin_volumes_Å3": {"Zn": 8.4, "Sb": 8.3, "F": 13.8}}, "structure": {"cell": {"a": 4.925, "b": 5.368, "c": 8.499, "alpha": 74.48, "beta": 89.79, "gamma": 62.98}, "sites": [["Zn", "1a", 0, 0, 0], ["Sb", "2i", 0.2621, 0.5117, 0.7331], ["F", "2i", -0.0002, 0.7324, 0.8714], ["F", "2i", 0.036, 0.2588, 0.4489], ["F", "2i", 0.068, 0.2632, 0.8011], ["F", "2i", 0.4539, 0.7454, 0.7134], ["F", "2i", 0.4595, 0.7435, 0.061], ["F", "2i", 0.4606, 0.7447, 0.3698]], "relaxed_in": "r²SCAN+rVV10", "starting_structure": "a guess, made by putting other elements into another crystal's structure, and relaxing or resizing it with learned potentials"}, "ground_state": {"method": "r²SCAN+rVV10", "program": "our DFT code", "energy_above_hull_meV_per_atom": 0, "magnetic_order": "none"}, "run_times": {"this_property": ["Our DFT code, r²SCAN+rVV10 single point with Bader charges (15 atoms, 224 k-points): 14 s on 16 vCPUs (AMD EPYC)."]}}